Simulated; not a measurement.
{"material": "Fdd2 Sr₃As₄(110) on C2/m Al₂O₃(100)", "family": "junctions of semiconductors and insulators", "design": {"substrate": "Al2O3 C2/m", "film": "Sr3As4", "fit": 1}, "method": "One abrupt interface between two stoichiometric slabs in vacuum, at 0 K, with the film strained to the substrate. Indices are on the axes of each space group's standard setting. Each crystal was relaxed beforehand in r²SCAN+rVV10 in VASP. The learned potential PET-MAD ranked its faces and endings, and with D3 chose the arrangement, and but for magnetic metals and some other magnets set the film's thinning and inner displacements and each slab's far face, which DFT holds as they are. r²SCAN+rVV10 in our DFT code (PAW, 480 eV, dipole correction) relaxed up to 6 Å on each side of the interface, and the same atoms of each slab alone, for up to three pairs of endings. The values are those of the pair with the highest work of separation less the cost of its two cuts, which is the potential's less what the bare slabs gain in DFT. Band edges are those of the unstrained bulk crystals in HSE06, plus any spin–orbit shift from r²SCAN in VASP, lined up by the atoms' potentials in each slab's middle, and followed to the interface along any field there.", "check_against_measurements": {"summary": "The valence offsets were compared with published measurements on 103 pairs, whatever face was measured, and the conduction offsets on 40, many of them derived from measured gaps. They were 0.91 and 0.93 eV off (root mean square). Half of the valence offsets were within 0.38 eV, but 19 missed by over 1 eV, and the worst by 3.9 eV. Sorted afterwards, those with a face that is said to be made neutral by a partly filled plane, or with a warning of a field, did no better than predicting no change, and those with a gap of over 6 eV were about 1.2 eV off. The work and the dipole are unchecked. About a fifth of the library was added after this comparison: most of its magnets, ordered alloys and semimetals, every crystal of over 24 atoms, and those with Pr, Nd or a noble gas.", "properties": {"valence offset": {"bar": "missed, with a mean error in a change of 0.92 eV, against a bar of 0.35 and 1.76 for predicting no change", "least_change_taken_as_resolved": "0.95 eV"}, "conduction offset": {"bar": "missed, with a mean error in a change of 0.70 eV, against a bar of 0.35 and 1.42 for predicting no change", "least_change_taken_as_resolved": "0.95 eV"}}}, "known_limit": "Our DFT code often warns that a k-mesh, which is shifted off Γ, lacks the crystal's symmetry. For 107 bulk crystals with that warning, the HSE06 gaps were within 0.1 eV of VASP's. Its effect on the slabs is untested.", "warnings": ["Nothing tests how far the two crystals would react in time, or whether this interface could be grown. Other faces, endings or oxygen contents can give very different values."], "caution": "Some of these results are doubtful; see the notes after them.", "substrate": {"formula": "Al2O3", "space_group": "C2/m", "lattice_lengths_A": [11.754, 2.903, 5.61], "face": "(100)", "cells_in_the_ending": 1, "outer_planes_before_relaxing": "AlO₂, Al at 0.9 Å, O₂ at 2.0 Å", "on_the_relaxed_bare_face": "each element's outermost atom lies at a depth of 0.0 Å for O and 0.3 Å for Al", "hse06_gap_eV": 6.64, "r2scan_rvv10_gap_without_spin_orbit_coupling_eV": 5.57, "spin_orbit_coupling_included": false, "bare_ionisation_energy_eV": 7.94, "bare_electron_affinity_eV": 1.3}, "film": {"formula": "Sr3As4", "space_group": "Fdd2", "lattice_lengths_A": [14.872, 17.891, 5.984], "face": "(110)", "cells_in_the_ending": 1, "outer_planes_before_relaxing": "As, Sr₂ at 0.9 Å, As₃ at 1.8 Å, Sr₂ at 2.8 Å (the cut goes through a plane of As₂, and leaves it partly filled, with As)", "on_the_relaxed_bare_face": "each element's outermost atom lies at a depth of 0.0 Å for As and 0.8 Å for Sr", "note": "The lattice lengths are the unstrained crystal's, and the bare levels the strained film's.", "hse06_gap_eV": 1.13, "r2scan_rvv10_gap_without_spin_orbit_coupling_eV": 0.83, "spin_orbit_coupling_included": true, "bare_ionisation_energy_eV": 3.95, "bare_electron_affinity_eV": 2.82}, "fit": "1 cell of Sr₃As₄(110) on 4 of Al₂O₃(100), with [001] along [010], in 65.1 Å² and 216 atoms; the film is strained by −3.0% and −3.5% in the plane and +2.5% along its normal", "values": {"valence_offset_eV": 4.12, "conduction_offset_eV": -1.39, "work_of_separation_J_per_m2": 0.49, "shortest_distance_across_A": 2.48, "interface_dipole_eV": 0.13, "alignment": "straddling (type I), with the lower conduction edge in Sr₃As₄ and the higher valence edge in Sr₃As₄"}, "standard_errors": {}, "definitions": {"valence_offset_eV": "The film's valence edge less the substrate's.", "conduction_offset_eV": "The film's conduction edge less the substrate's.", "work_of_separation_J_per_m2": "The energy to part the interface into two relaxed slabs, with the film still strained.", "shortest_distance_across_A": "The shortest distance between an atom of the substrate and one of the film.", "interface_dipole_eV": "How far joining raises the film's levels against the substrate's, from where a common vacuum level puts them."}, "search": ["the learned potential PET-MAD, with D3's dispersion, relaxed 32 placings, and has a work of separation of 0.60 J/m² for this one", "Al₂O₃ ends, before relaxing and in one cell of its face, in AlO₂, Al at 0.9 Å, O₂ at 2.0 Å", "Sr₃As₄ ends, before relaxing and in one cell of its face, in As, Sr₂ at 0.9 Å, As₃ at 1.8 Å, Sr₂ at 2.8 Å (the cut goes through a plane of As₂, and leaves it partly filled, with As)"], "other_endings": [], "bonding": "shortest distance across 2.48 Å (As–Al, the film's atom first); contacts within 1.17 times their covalent radii and 0.7 Å of both atoms' shortest: As–Al 1.5 per nm² at 2.48 Å, Sr–O 1.5 per nm² at 2.88 Å, Sr–Al 3.1 per nm² at 3.49–3.65 Å", "structure": {"cell_A": [[5.806, 0.0, 0.0], [0.0, 11.219, 0.0], [0.0, 0.0, 60.48]], "symbols": "O O Al Al O O Al Al O O O O Al Al O O Al Al O O O O Al Al O O Al Al O O O O Al Al O O Al Al O O O O Al Al O O Al Al O O O O Al Al O O Al Al O O O O Al Al O O Al Al O O O O Al Al O O Al Al O O O O Al Al O O Al Al O O O O Al Al O O Al Al O O O O Al Al O O Al Al O O O O Al Al O O Al Al O O O O Al Al O O Al Al O O O O Al Al O O Al Al O O O O Al Al O O Al Al O O O O Al Al O O Al Al O O As Sr Sr As As As Sr Sr As As As Sr Sr As As Sr Sr As As As Sr Sr As As As Sr Sr As As Sr Sr As As As Sr Sr As As As Sr Sr As As Sr Sr As As As Sr Sr As As As Sr Sr As", "substrate_atoms": 160, "positions_from_the_learned_potential_A": [[1.45, 1.14, 7.24], [1.45, 4.31, 7.27], [0.0, 5.53, 7.5], [1.45, 2.72, 8.08], [0.0, 2.7, 9.1], [0.0, 5.56, 9.32], [1.45, 5.52, 10.29], [0.0, 2.8, 10.98], [1.45, 3.97, 11.07], [1.45, 1.45, 11.18], [0.0, 2.64, 12.92], [2.9, 0.11, 13.05], [1.45, 1.28, 13.09], [0.0, 4.16, 13.86], [1.45, 4.11, 14.84], [1.45, 1.41, 14.95], [0.0, 1.36, 15.94], [1.45, 4.23, 16.7], [0.0, 5.41, 16.75], [2.9, 2.88, 16.87], [1.45, 4.06, 18.63], [1.45, 1.53, 18.75], [0.0, 2.71, 18.8], [1.45, 5.59, 19.56], [0.0, 5.54, 20.55], [0.0, 2.83, 20.66], [1.45, 2.78, 21.64], [0.0, 0.05, 22.41], [1.45, 1.23, 22.45], [1.45, 4.31, 22.58], [0.01, 5.48, 24.35], [2.9, 2.97, 24.46], [1.45, 4.14, 24.49], [0.01, 1.41, 25.23], [1.46, 1.37, 26.23], [1.45, 4.21, 26.4], [2.92, 4.21, 27.33], [1.45, 1.41, 28.04], [2.91, 2.67, 28.32], [2.91, 0.17, 28.31], [1.45, 6.75, 7.24], [1.45, 9.92, 7.27], [0.0, 11.14, 7.5], [1.45, 8.33, 8.08], [0.0, 8.31, 9.1], [0.0, 11.17, 9.32], [1.45, 11.13, 10.29], [0.0, 8.41, 10.98], [1.45, 9.57, 11.07], [1.45, 7.06, 11.18], [0.0, 8.25, 12.92], [2.9, 5.72, 13.05], [1.45, 6.89, 13.09], [0.0, 9.77, 13.86], [1.45, 9.72, 14.84], [1.45, 7.02, 14.95], [0.0, 6.97, 15.94], [1.45, 9.84, 16.7], [0.0, 11.02, 16.75], [2.9, 8.49, 16.87], [1.45, 9.67, 18.63], [1.45, 7.14, 18.75], [0.0, 8.32, 18.8], [1.45, 11.2, 19.56], [0.0, 11.15, 20.55], [0.0, 8.44, 20.66], [1.45, 8.39, 21.64], [0.0, 5.66, 22.41], [1.45, 6.84, 22.45], [1.45, 9.92, 22.58], [0.0, 11.09, 24.34], [2.9, 8.58, 24.46], [1.45, 9.75, 24.49], [0.02, 7.01, 25.26], [1.46, 6.98, 26.28], [1.46, 9.88, 26.4], [2.91, 9.82, 27.38], [1.46, 7.0, 28.19], [2.94, 8.26, 28.23], [2.96, 5.7, 28.31], [4.35, 1.14, 7.24], [4.35, 4.31, 7.27], [2.9, 5.53, 7.5], [4.36, 2.72, 8.08], [2.9, 2.7, 9.1], [2.9, 5.56, 9.32], [4.35, 5.52, 10.29], [2.9, 2.8, 10.98], [4.36, 3.97, 11.07], [4.36, 1.45, 11.18], [2.9, 2.64, 12.92], [5.81, 0.11, 13.05], [4.35, 1.28, 13.09], [2.9, 4.16, 13.86], [4.35, 4.11, 14.84], [4.35, 1.41, 14.95], [2.9, 1.36, 15.94], [4.35, 4.23, 16.7], [2.9, 5.41, 16.75], [5.81, 2.88, 16.87], [4.35, 4.06, 18.63], [4.35, 1.53, 18.75], [2.9, 2.71, 18.8], [4.35, 5.59, 19.56], [2.9, 5.54, 20.55], [2.9, 2.83, 20.66], [4.35, 2.78, 21.64], [2.9, 0.05, 22.41], [4.35, 1.23, 22.45], [4.35, 4.31, 22.58], [2.9, 5.48, 24.35], [0.0, 2.96, 24.45], [4.36, 4.14, 24.48], [2.9, 1.4, 25.22], [4.35, 1.37, 26.22], [4.37, 4.19, 26.38], [5.8, 4.21, 27.4], [4.36, 1.4, 28.03], [5.8, 2.6, 28.23], [0.01, 0.11, 28.36], [4.35, 6.75, 7.24], [4.35, 9.92, 7.27], [2.9, 11.14, 7.5], [4.36, 8.33, 8.08], [2.9, 8.31, 9.1], [2.9, 11.17, 9.32], [4.35, 11.13, 10.29], [2.9, 8.41, 10.98], [4.36, 9.57, 11.07], [4.36, 7.06, 11.18], [2.9, 8.25, 12.92], [5.81, 5.72, 13.05], [4.35, 6.89, 13.09], [2.9, 9.77, 13.86], [4.35, 9.72, 14.84], [4.35, 7.02, 14.95], [2.9, 6.97, 15.94], [4.35, 9.84, 16.7], [2.9, 11.02, 16.75], [5.81, 8.49, 16.87], [4.35, 9.67, 18.63], [4.35, 7.14, 18.75], [2.9, 8.32, 18.8], [4.35, 11.2, 19.56], [2.9, 11.15, 20.55], [2.9, 8.44, 20.66], [4.35, 8.39, 21.64], [2.9, 5.66, 22.41], [4.35, 6.84, 22.45], [4.35, 9.92, 22.58], [2.9, 11.09, 24.33], [0.01, 8.58, 24.49], [4.35, 9.74, 24.48], [2.88, 7.02, 25.24], [4.35, 6.99, 26.2], [4.34, 9.89, 26.38], [5.8, 9.83, 27.33], [4.36, 7.02, 27.99], [5.76, 8.32, 28.24], [5.75, 5.78, 28.2], [4.31, 3.65, 53.24], [5.59, 6.26, 52.4], [4.06, 0.87, 52.24], [4.19, 9.05, 51.65], [2.73, 7.12, 51.5], [0.09, 3.24, 51.44], [1.32, 9.52, 50.26], [2.87, 4.11, 50.47], [5.76, 4.88, 49.44], [2.63, 0.99, 49.56], [4.28, 10.41, 49.48], [4.08, 7.41, 48.53], [5.59, 1.85, 48.46], [4.12, 4.45, 47.63], [1.21, 8.22, 47.44], [2.7, 10.85, 46.61], [1.19, 5.25, 46.54], [1.38, 2.27, 45.64], [5.58, 0.44, 45.6], [2.82, 7.81, 45.6], [4.25, 3.02, 44.61], [5.71, 8.63, 44.61], [2.82, 9.45, 43.62], [5.59, 5.6, 43.62], [1.38, 3.76, 43.59], [1.19, 0.78, 42.68], [2.7, 6.4, 42.61], [1.21, 9.04, 41.77], [4.11, 1.58, 41.59], [5.6, 4.22, 40.75], [4.09, 9.84, 40.68], [4.28, 6.85, 39.78], [2.68, 5.02, 39.74], [5.72, 1.17, 39.74], [1.35, 7.6, 38.75], [2.8, 1.99, 38.75], [5.72, 2.81, 37.76], [2.68, 10.18, 37.76], [4.28, 8.35, 37.73], [4.09, 5.37, 36.82], [5.6, 10.98, 36.75], [4.12, 2.4, 35.91], [1.23, 6.13, 35.89], [2.63, 8.81, 34.88], [1.18, 3.17, 34.78], [1.35, 0.18, 33.79], [5.45, 9.66, 33.7], [2.79, 5.72, 34.0], [4.2, 1.16, 33.04], [5.63, 6.49, 33.21], [2.9, 7.36, 32.05], [5.68, 3.58, 31.82], [1.28, 1.62, 31.68], [0.8, 9.84, 30.75], [2.75, 4.37, 30.71], [1.02, 6.88, 30.66]], "relaxed_positions_A": [[1.45, 1.14, 7.24], [1.45, 4.31, 7.27], [0.0, 5.53, 7.5], [1.45, 2.72, 8.08], [0.0, 2.7, 9.1], [0.0, 5.56, 9.32], [1.45, 5.52, 10.29], [0.0, 2.8, 10.98], [1.45, 3.97, 11.07], [1.45, 1.45, 11.18], [0.0, 2.64, 12.92], [2.9, 0.11, 13.05], [1.45, 1.28, 13.09], [0.0, 4.16, 13.86], [1.45, 4.11, 14.84], [1.45, 1.41, 14.95], [0.0, 1.36, 15.94], [1.45, 4.23, 16.7], [0.0, 5.41, 16.75], [2.9, 2.88, 16.87], [1.45, 4.06, 18.63], [1.45, 1.53, 18.75], [0.0, 2.71, 18.8], [1.45, 5.59, 19.56], [0.0, 5.54, 20.55], [0.0, 2.83, 20.66], [1.45, 2.78, 21.64], [0.0, 0.05, 22.41], [1.45, 1.23, 22.45], [1.45, 4.31, 22.58], [0.01, 5.48, 24.34], [2.9, 2.96, 24.44], [1.45, 4.14, 24.51], [0.0, 1.41, 25.25], [1.46, 1.37, 26.24], [1.45, 4.21, 26.39], [2.92, 4.21, 27.36], [1.45, 1.4, 28.07], [2.9, 2.67, 28.31], [2.9, 0.17, 28.31], [1.45, 6.75, 7.24], [1.45, 9.92, 7.27], [0.0, 11.14, 7.5], [1.45, 8.33, 8.08], [0.0, 8.31, 9.1], [0.0, 11.17, 9.32], [1.45, 11.13, 10.29], [0.0, 8.41, 10.98], [1.45, 9.57, 11.07], [1.45, 7.06, 11.18], [0.0, 8.25, 12.92], [2.9, 5.72, 13.05], [1.45, 6.89, 13.09], [0.0, 9.77, 13.86], [1.45, 9.72, 14.84], [1.45, 7.02, 14.95], [0.0, 6.97, 15.94], [1.45, 9.84, 16.7], [0.0, 11.02, 16.75], [2.9, 8.49, 16.87], [1.45, 9.67, 18.63], [1.45, 7.14, 18.75], [0.0, 8.32, 18.8], [1.45, 11.2, 19.56], [0.0, 11.15, 20.55], [0.0, 8.44, 20.66], [1.45, 8.39, 21.64], [0.0, 5.66, 22.41], [1.45, 6.84, 22.45], [1.45, 9.92, 22.58], [0.0, 11.1, 24.33], [2.9, 8.57, 24.45], [1.45, 9.75, 24.51], [0.02, 7.01, 25.29], [1.46, 6.98, 26.28], [1.46, 9.88, 26.39], [2.91, 9.82, 27.39], [1.46, 7.01, 28.22], [2.94, 8.26, 28.22], [2.97, 5.71, 28.29], [4.35, 1.14, 7.24], [4.35, 4.31, 7.27], [2.9, 5.53, 7.5], [4.36, 2.72, 8.08], [2.9, 2.7, 9.1], [2.9, 5.56, 9.32], [4.35, 5.52, 10.29], [2.9, 2.8, 10.98], [4.36, 3.97, 11.07], [4.36, 1.45, 11.18], [2.9, 2.64, 12.92], [5.81, 0.11, 13.05], [4.35, 1.28, 13.09], [2.9, 4.16, 13.86], [4.35, 4.11, 14.84], [4.35, 1.41, 14.95], [2.9, 1.36, 15.94], [4.35, 4.23, 16.7], [2.9, 5.41, 16.75], [5.81, 2.88, 16.87], [4.35, 4.06, 18.63], [4.35, 1.53, 18.75], [2.9, 2.71, 18.8], [4.35, 5.59, 19.56], [2.9, 5.54, 20.55], [2.9, 2.83, 20.66], [4.35, 2.78, 21.64], [2.9, 0.05, 22.41], [4.35, 1.23, 22.45], [4.35, 4.31, 22.58], [2.9, 5.48, 24.34], [0.0, 2.96, 24.44], [4.36, 4.13, 24.5], [2.9, 1.41, 25.24], [4.35, 1.37, 26.23], [4.36, 4.19, 26.37], [5.8, 4.21, 27.39], [4.36, 1.41, 28.05], [5.8, 2.61, 28.21], [0.0, 0.13, 28.34], [4.35, 6.75, 7.24], [4.35, 9.92, 7.27], [2.9, 11.14, 7.5], [4.36, 8.33, 8.08], [2.9, 8.31, 9.1], [2.9, 11.17, 9.32], [4.35, 11.13, 10.29], [2.9, 8.41, 10.98], [4.36, 9.57, 11.07], [4.36, 7.06, 11.18], [2.9, 8.25, 12.92], [5.81, 5.72, 13.05], [4.35, 6.89, 13.09], [2.9, 9.77, 13.86], [4.35, 9.72, 14.84], [4.35, 7.02, 14.95], [2.9, 6.97, 15.94], [4.35, 9.84, 16.7], [2.9, 11.02, 16.75], [5.81, 8.49, 16.87], [4.35, 9.67, 18.63], [4.35, 7.14, 18.75], [2.9, 8.32, 18.8], [4.35, 11.2, 19.56], [2.9, 11.15, 20.55], [2.9, 8.44, 20.66], [4.35, 8.39, 21.64], [2.9, 5.66, 22.41], [4.35, 6.84, 22.45], [4.35, 9.92, 22.58], [2.9, 11.1, 24.33], [0.0, 8.57, 24.47], [4.35, 9.74, 24.51], [2.88, 7.02, 25.26], [4.34, 6.99, 26.2], [4.34, 9.89, 26.37], [5.79, 9.84, 27.35], [4.36, 7.02, 28.01], [5.75, 8.31, 28.21], [5.76, 5.78, 28.17], [4.28, 3.66, 53.29], [5.57, 6.26, 52.44], [4.03, 0.88, 52.29], [4.16, 9.06, 51.7], [2.7, 7.12, 51.55], [0.06, 3.24, 51.49], [1.29, 9.53, 50.31], [2.84, 4.12, 50.52], [5.74, 4.88, 49.49], [2.6, 1.0, 49.61], [4.26, 10.41, 49.53], [4.05, 7.42, 48.58], [5.57, 1.85, 48.51], [4.09, 4.45, 47.68], [1.18, 8.22, 47.49], [2.67, 10.85, 46.66], [1.16, 5.26, 46.59], [1.35, 2.27, 45.69], [5.56, 0.44, 45.65], [2.79, 7.81, 45.65], [4.22, 3.02, 44.66], [5.68, 8.63, 44.66], [2.79, 9.45, 43.67], [5.56, 5.6, 43.67], [1.35, 3.77, 43.64], [1.16, 0.79, 42.73], [2.67, 6.4, 42.66], [1.19, 9.04, 41.82], [4.08, 1.59, 41.64], [5.57, 4.22, 40.8], [4.07, 9.84, 40.73], [4.25, 6.85, 39.83], [2.65, 5.03, 39.79], [5.69, 1.17, 39.79], [1.32, 7.61, 38.8], [2.78, 2.0, 38.8], [5.7, 2.81, 37.81], [2.66, 10.18, 37.81], [4.25, 8.35, 37.78], [4.06, 5.37, 36.87], [5.57, 10.99, 36.8], [4.09, 2.4, 35.96], [1.21, 6.12, 35.92], [2.61, 8.8, 34.94], [1.14, 3.19, 34.83], [1.33, 0.21, 33.81], [5.45, 9.66, 33.78], [2.79, 5.73, 34.01], [4.18, 1.14, 33.1], [5.64, 6.5, 33.22], [2.9, 7.39, 32.08], [5.62, 3.55, 31.86], [1.26, 1.61, 31.67], [0.83, 9.8, 30.89], [2.69, 4.38, 30.83], [1.04, 6.88, 30.66]], "largest_force_eV_per_A": 0.033}, "notes_on_the_results": {"warnings": ["Sr₃As₄'s bare levels, and so the dipole, are those of its partly filled plane, and may be far from a real surface's. So may the line-up, where the crystals hardly bond."]}, "run_times": ["structure search with the learned potential PET-MAD and D3 (216 atoms): 503 s on 16 vCPUs (AMD EPYC).", "r²SCAN+rVV10 potentials and edges of a bulk crystal in our DFT code, 2 runs (10 to 14 atoms): 5 to 22 s each on 16 vCPUs (AMD EPYC, Intel Xeon).", "HSE06 band edges of a bulk crystal in our DFT code, 2 runs (10 to 14 atoms): 25 to 27 s each on 16 vCPUs (AMD EPYC, Intel Xeon).", "r²SCAN+rVV10 relaxation of a slab in our DFT code, 3 runs (56 to 216 atoms): 61 to 983 s each on 16 vCPUs (AMD EPYC, Intel Xeon).", "r²SCAN+rVV10 single point of a slab in our DFT code, 3 runs (56 to 216 atoms): 65 to 254 s each on 16 vCPUs (Intel Xeon)."]}